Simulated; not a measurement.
{"material": "Pnma LaYO₃(100) on Pnma LaScO₃(001)", "family": "junctions of semiconductors and insulators", "design": {"substrate": "LaScO3", "film": "LaYO3", "fit": 1}, "method": "One abrupt interface between two stoichiometric slabs in vacuum, at 0 K, with the film strained to the substrate. Indices are on the axes of each space group's standard setting. Each crystal was relaxed beforehand in r²SCAN+rVV10 in VASP. The learned potential PET-MAD ranked its faces and endings, and with D3 chose the arrangement, and but for magnetic metals and some other magnets set the film's thinning and inner displacements and each slab's far face, which DFT holds as they are. r²SCAN+rVV10 in our DFT code (PAW, 480 eV, dipole correction) relaxed up to 6 Å on each side of the interface, and the same atoms of each slab alone, for up to three pairs of endings. The values are those of the pair with the highest work of separation less the cost of its two cuts, which is the potential's less what the bare slabs gain in DFT. Band edges are those of the unstrained bulk crystals in HSE06, plus any spin–orbit shift from r²SCAN in VASP, lined up by the atoms' potentials in each slab's middle, and followed to the interface along any field there.", "check_against_measurements": {"summary": "The valence offsets were compared with published measurements on 103 pairs, whatever face was measured, and the conduction offsets on 40, many of them derived from measured gaps. They were 0.91 and 0.93 eV off (root mean square). Half of the valence offsets were within 0.38 eV, but 19 missed by over 1 eV, and the worst by 3.9 eV. Sorted afterwards, those with a face that is said to be made neutral by a partly filled plane, or with a warning of a field, did no better than predicting no change, and those with a gap of over 6 eV were about 1.2 eV off. The work and the dipole are unchecked. About a fifth of the library was added after this comparison: most of its magnets, ordered alloys and semimetals, every crystal of over 24 atoms, and those with Pr, Nd or a noble gas.", "properties": {"valence offset": {"bar": "missed, with a mean error in a change of 0.92 eV, against a bar of 0.35 and 1.76 for predicting no change", "least_change_taken_as_resolved": "0.95 eV"}, "conduction offset": {"bar": "missed, with a mean error in a change of 0.70 eV, against a bar of 0.35 and 1.42 for predicting no change", "least_change_taken_as_resolved": "0.95 eV"}}}, "warnings": ["Nothing tests how far the two crystals would react in time, or whether this interface could be grown. Other faces, endings or oxygen contents can give very different values."], "substrate": {"formula": "LaScO3", "space_group": "Pnma", "lattice_lengths_A": [5.786, 8.083, 5.672], "face": "(001)", "cells_in_the_ending": 1, "outer_planes_before_relaxing": "O₂, O at 0.6 Å, La₂Sc₂ at 1.2 Å, O at 1.7 Å", "on_the_relaxed_bare_face": "each element's outermost atom lies at a depth of 0.0 Å for O, 0.6 Å for La and 0.9 Å for Sc", "hse06_gap_eV": 5.84, "r2scan_rvv10_gap_without_spin_orbit_coupling_eV": 4.51, "spin_orbit_coupling_included": true, "bare_ionisation_energy_eV": 6.61, "bare_electron_affinity_eV": 0.77}, "film": {"formula": "LaYO3", "space_group": "Pnma", "lattice_lengths_A": [6.075, 8.487, 5.868], "face": "(100)", "cells_in_the_ending": 1, "outer_planes_before_relaxing": "O₂, LaO at 0.8 Å, Y₂ at 1.2 Å, LaO at 1.5 Å", "on_the_relaxed_bare_face": "each element's outermost atom lies at a depth of 0.0 Å for O, 0.6 Å for La and 0.9 Å for Y", "note": "The lattice lengths are the unstrained crystal's, and the bare levels the strained film's.", "hse06_gap_eV": 6.36, "r2scan_rvv10_gap_without_spin_orbit_coupling_eV": 4.99, "spin_orbit_coupling_included": true, "bare_ionisation_energy_eV": 6.72, "bare_electron_affinity_eV": 0.37}, "fit": "1 cell of LaYO₃(100) on 1 of LaScO₃(001), with [001] along [100], in 46.8 Å² and 130 atoms; the film is strained by −1.4% and −4.8% in the plane and +2.6% along its normal", "values": {"valence_offset_eV": 0.26, "conduction_offset_eV": 0.77, "work_of_separation_J_per_m2": 2.57, "shortest_distance_across_A": 2.08, "interface_dipole_eV": 0.36, "alignment": "staggered (type II), with the lower conduction edge in LaScO₃ and the higher valence edge in LaYO₃"}, "standard_errors": {}, "definitions": {"valence_offset_eV": "The film's valence edge less the substrate's.", "conduction_offset_eV": "The film's conduction edge less the substrate's.", "work_of_separation_J_per_m2": "The energy to part the interface into two relaxed slabs, with the film still strained.", "shortest_distance_across_A": "The shortest distance between an atom of the substrate and one of the film.", "interface_dipole_eV": "How far joining raises the film's levels against the substrate's, from where a common vacuum level puts them."}, "search": ["the learned potential PET-MAD, with D3's dispersion, relaxed 32 placings of 2 pairs of endings, and has a work of separation of 2.65 J/m² for this one", "LaScO₃ ends, before relaxing and in one cell of its face, in O₂, O at 0.6 Å, La₂Sc₂ at 1.2 Å, O at 1.7 Å", "LaYO₃ ends, before relaxing and in one cell of its face, in O₂, LaO at 0.8 Å, Y₂ at 1.2 Å, LaO at 1.5 Å"], "other_endings": ["in the same DFT with LaScO₃ ending in O, O at 0.5 Å, O at 1.1 Å, La₂Sc₂ at 1.7 Å (the cut goes through a plane of O₂, and leaves it partly filled, with O), which ranks 0.42 J/m² behind: valence offset −0.23 eV, conduction offset +0.28 eV, dipole −0.53 eV and work of separation 2.25 J/m², with a bare ionisation energy of 7.02 eV for LaScO₃ and O–Sc nearest across (its joined cell's furthest atom, of O, moved 2.96 Å; less sure, for a rearranged joined cell and a rearranged bare slab)"], "bonding": "shortest distance across 2.08 Å (O–Sc, the film's atom first); contacts within 1.17 times their covalent radii and 0.7 Å of both atoms' shortest: O–Sc 4.3 per nm² at 2.08 Å, Y–O 4.3 per nm² at 2.26 Å, La–O 6.4 per nm² at 2.53–2.68 Å, O–La 2.1 per nm² at 2.57 Å", "structure": {"cell_A": [[5.786, 0.0, 0.0], [0.0, 8.083, 0.0], [0.0, 0.0, 50.4]], "symbols": "O O O La Sc Sc La O O O O O O La Sc Sc La O O O O O O La Sc Sc La O O O O O O La Sc Sc La O O O O O O La Sc Sc La O O O O O O La Sc Sc La O O O O O O La Sc Sc La O O O O O O La Y Y La O O O O O O La Y Y La O O O O O O La Y Y La O O O O O O La Y Y La O O O O O O La Y Y La O O O O O O La Y Y La O O O", "substrate_atoms": 70, "positions_from_the_learned_potential_A": [[2.02, 3.92, 6.58], [2.03, 0.13, 6.59], [0.11, 6.06, 7.03], [3.05, 2.03, 7.4], [0.2, 8.04, 7.49], [0.2, 4.09, 7.49], [2.76, 6.07, 7.33], [5.53, 2.02, 7.63], [4.12, 4.44, 8.59], [4.12, 7.68, 8.6], [1.12, 4.36, 9.22], [1.13, 7.76, 9.22], [2.67, 2.02, 9.7], [5.51, 6.06, 10.17], [2.92, 8.08, 10.26], [2.92, 4.04, 10.26], [0.25, 2.02, 10.32], [3.1, 6.06, 10.82], [4.59, 3.58, 11.43], [4.59, 0.46, 11.43], [1.71, 3.61, 11.93], [1.71, 0.43, 11.93], [0.19, 6.06, 12.52], [3.15, 2.02, 13.03], [0.0, 0.0, 13.09], [0.0, 4.04, 13.09], [2.64, 6.06, 13.15], [5.6, 2.02, 13.65], [4.07, 4.47, 14.24], [4.07, 7.66, 14.24], [1.18, 4.47, 14.77], [1.18, 7.66, 14.77], [2.71, 2.02, 15.36], [5.53, 6.06, 15.86], [2.89, 0.0, 15.92], [2.89, 4.04, 15.92], [0.25, 2.02, 15.99], [3.08, 6.06, 16.49], [4.61, 3.61, 17.08], [4.61, 0.43, 17.08], [1.71, 3.61, 17.6], [1.71, 0.43, 17.6], [0.19, 6.06, 18.2], [3.15, 2.02, 18.7], [0.0, 0.0, 18.76], [0.0, 4.04, 18.76], [2.64, 6.06, 18.82], [5.6, 2.02, 19.32], [4.07, 4.47, 19.92], [4.07, 7.66, 19.92], [1.19, 4.47, 20.42], [1.19, 7.65, 20.42], [2.62, 2.02, 21.26], [5.6, 6.07, 21.64], [2.9, 8.02, 21.58], [2.9, 4.11, 21.58], [0.17, 2.02, 21.65], [3.27, 6.07, 22.04], [4.62, 3.61, 22.72], [4.63, 0.43, 22.71], [1.75, 4.17, 23.32], [1.75, 7.95, 23.32], [5.3, 6.06, 24.11], [2.98, 2.02, 24.14], [0.0, 8.07, 24.47], [0.0, 4.05, 24.47], [2.88, 6.07, 24.46], [0.57, 2.02, 24.59], [4.07, 3.53, 25.56], [4.07, 0.5, 25.56], [3.67, 0.14, 43.82], [3.67, 3.9, 43.81], [0.72, 2.02, 43.44], [2.92, 6.06, 43.24], [5.65, 3.93, 42.88], [5.65, 0.11, 42.88], [2.85, 2.02, 42.74], [5.15, 6.06, 42.69], [1.71, 7.52, 41.73], [1.71, 4.6, 41.73], [4.75, 0.49, 40.97], [4.75, 3.54, 40.97], [2.08, 2.02, 40.3], [0.11, 6.06, 40.23], [2.87, 4.03, 39.86], [2.87, 0.01, 39.86], [5.71, 2.02, 39.44], [3.66, 6.06, 39.48], [1.08, 7.54, 38.64], [1.08, 4.58, 38.64], [3.98, 0.54, 37.93], [3.97, 3.5, 37.92], [0.79, 2.02, 37.13], [2.81, 6.06, 37.08], [5.78, 4.04, 36.72], [5.78, 8.08, 36.73], [2.97, 2.02, 36.37], [4.99, 6.06, 36.32], [1.81, 7.54, 35.53], [1.81, 4.58, 35.53], [4.7, 0.54, 34.81], [4.7, 3.5, 34.8], [2.1, 2.02, 34.01], [0.08, 6.06, 33.97], [2.89, 4.04, 33.61], [2.89, 0.0, 33.61], [5.7, 2.02, 33.25], [3.68, 6.06, 33.21], [1.08, 7.54, 32.41], [1.08, 4.58, 32.41], [3.98, 0.54, 31.7], [3.97, 3.5, 31.69], [0.79, 2.02, 30.9], [2.81, 6.06, 30.86], [5.78, 4.04, 30.49], [5.78, 8.08, 30.49], [2.97, 2.02, 30.13], [4.99, 6.06, 30.05], [1.83, 7.56, 29.33], [1.83, 4.56, 29.33], [4.7, 0.51, 28.59], [4.69, 3.52, 28.6], [2.14, 2.02, 27.74], [0.03, 6.06, 27.69], [2.88, 4.07, 27.41], [2.88, 8.06, 27.41], [5.69, 2.02, 27.03], [3.64, 6.06, 26.9], [1.03, 7.65, 26.23], [1.02, 4.47, 26.23]], "relaxed_positions_A": [[2.02, 3.92, 6.58], [2.03, 0.13, 6.59], [0.11, 6.06, 7.03], [3.05, 2.03, 7.4], [0.2, 8.04, 7.49], [0.2, 4.09, 7.49], [2.76, 6.07, 7.33], [5.53, 2.02, 7.63], [4.12, 4.44, 8.59], [4.12, 7.68, 8.6], [1.12, 4.36, 9.22], [1.13, 7.76, 9.22], [2.67, 2.02, 9.7], [5.51, 6.06, 10.17], [2.92, 8.08, 10.26], [2.92, 4.04, 10.26], [0.25, 2.02, 10.32], [3.1, 6.06, 10.82], [4.59, 3.58, 11.43], [4.59, 0.46, 11.43], [1.71, 3.61, 11.93], [1.71, 0.43, 11.93], [0.19, 6.06, 12.52], [3.15, 2.02, 13.03], [0.0, 0.0, 13.09], [0.0, 4.04, 13.09], [2.64, 6.06, 13.15], [5.6, 2.02, 13.65], [4.07, 4.47, 14.24], [4.07, 7.66, 14.24], [1.18, 4.47, 14.77], [1.18, 7.66, 14.77], [2.71, 2.02, 15.36], [5.53, 6.06, 15.86], [2.89, 0.0, 15.92], [2.89, 4.04, 15.92], [0.25, 2.02, 15.99], [3.08, 6.06, 16.49], [4.61, 3.61, 17.08], [4.61, 0.43, 17.08], [1.71, 3.61, 17.6], [1.71, 0.43, 17.6], [0.19, 6.06, 18.2], [3.15, 2.02, 18.7], [0.0, 0.0, 18.76], [0.0, 4.04, 18.76], [2.64, 6.06, 18.82], [5.6, 2.02, 19.32], [4.07, 4.47, 19.92], [4.07, 7.66, 19.92], [1.2, 4.47, 20.41], [1.2, 7.65, 20.41], [2.64, 2.02, 21.26], [5.61, 6.06, 21.67], [2.9, 8.01, 21.58], [2.9, 4.11, 21.58], [0.18, 2.02, 21.66], [3.26, 6.06, 22.06], [4.62, 3.61, 22.73], [4.62, 0.43, 22.73], [1.73, 4.17, 23.3], [1.73, 7.95, 23.3], [5.3, 6.06, 24.13], [2.98, 2.02, 24.15], [-0.0, 8.07, 24.48], [-0.0, 4.05, 24.48], [2.87, 6.06, 24.48], [0.56, 2.02, 24.6], [4.06, 3.55, 25.57], [4.06, 0.49, 25.57], [3.67, 0.14, 43.84], [3.67, 3.9, 43.84], [0.72, 2.02, 43.47], [2.92, 6.06, 43.26], [5.64, 3.93, 42.9], [5.64, 0.11, 42.91], [2.84, 2.02, 42.77], [5.15, 6.06, 42.72], [1.71, 7.52, 41.76], [1.71, 4.6, 41.75], [4.75, 0.49, 41.0], [4.74, 3.54, 41.0], [2.08, 2.02, 40.32], [0.11, 6.06, 40.26], [2.86, 4.03, 39.89], [2.87, 0.01, 39.89], [5.7, 2.02, 39.46], [3.65, 6.06, 39.5], [1.08, 7.54, 38.67], [1.07, 4.58, 38.67], [3.97, 0.54, 37.95], [3.97, 3.5, 37.95], [0.78, 2.02, 37.15], [2.8, 6.06, 37.11], [5.78, 4.04, 36.75], [5.78, 8.08, 36.75], [2.97, 2.02, 36.4], [4.99, 6.06, 36.35], [1.8, 7.54, 35.56], [1.8, 4.58, 35.56], [4.69, 0.54, 34.84], [4.7, 3.5, 34.83], [2.09, 2.02, 34.04], [0.08, 6.06, 33.99], [2.88, 4.04, 33.64], [2.89, 0.0, 33.64], [5.7, 2.02, 33.28], [3.68, 6.06, 33.24], [1.08, 7.54, 32.44], [1.07, 4.58, 32.44], [3.97, 0.54, 31.72], [3.97, 3.5, 31.72], [0.78, 2.02, 30.9], [2.8, 6.06, 30.89], [5.78, 4.04, 30.52], [5.78, 8.08, 30.52], [2.97, 2.02, 30.15], [4.99, 6.06, 30.09], [1.82, 7.57, 29.34], [1.81, 4.56, 29.34], [4.69, 0.51, 28.61], [4.69, 3.53, 28.61], [2.15, 2.02, 27.73], [0.04, 6.06, 27.72], [2.88, 4.07, 27.42], [2.88, 8.06, 27.42], [5.7, 2.02, 27.05], [3.64, 6.06, 26.93], [1.04, 7.64, 26.23], [1.04, 4.48, 26.23]], "largest_force_eV_per_A": 0.009}, "run_times": ["structure search with the learned potential PET-MAD and D3 (130 atoms): 423 s on 16 vCPUs (AMD EPYC).", "r²SCAN+rVV10 potentials and edges of a bulk crystal in our DFT code, 2 runs (20 atoms): 8 to 11 s each on 16 vCPUs (AMD EPYC).", "HSE06 band edges of a bulk crystal in our DFT code, 2 runs (20 atoms): 10 to 29 s each on 60 vCPUs (AMD EPYC).", "r²SCAN+rVV10 relaxation of a slab in our DFT code, 5 runs (60 to 130 atoms): 92 to 394 s each on 16 vCPUs (AMD EPYC, Intel Xeon).", "r²SCAN+rVV10 single point of a slab in our DFT code, 5 runs (60 to 130 atoms): 33 to 298 s each on 16 vCPUs (AMD EPYC, Intel Xeon)."]}